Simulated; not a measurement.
{"subject": "Diffusion of Cu as an interstitial along the Σ13 (31-40) twin boundary of TaN (WC type)", "series": ["Interstitials diffusing along the Σ13 (31-40) twin boundary of TaN (WC type), in which the moving element changes", "Diffusion of Cu as an interstitial along grain boundaries of TaN (WC type), in which the boundary changes"], "method": "Plane-wave PAW r²SCAN, at a cutoff of 510 eV, with no spin–orbit coupling, zero-point energy, tunnelling or entropy. The periodic cell has 216 sites and one defect, 8.7 Å from its images. Its size is fixed, as are the atoms at its second boundary, 13.0 Å away. The perfect crystal's cell has 128 sites, and meshes that are about as dense. The perfect crystal's lowest form was also relaxed in r²SCAN in a cell of 432 sites. That changes its lowest energy by -0.13 eV in r²SCAN, and the segregation energies count from there. PBEsol and RPBE take r²SCAN's change. The perfect crystal's barriers are still the smaller cell's. A learned potential proposed the defect's forms and the hops between them, some of several atoms at once, within about 4.5 Å of the boundary. An optimiser of ours then relaxed on r²SCAN's forces the forms that might be lowest, and the forms and saddles of the lowest routes, aiming at 0.03 eV/Å, on 4 k-points and with a Gaussian smearing of 0.25 eV. Those runs had no spin. For some lesser hop it found only a path that stays under the route's top, and no saddle. Hops in which atoms pass from site to site in a ring round the cell were left out. Each relaxed hop was traced from end to end, in steps that move no atom by more than about 1 Å, so a short one may have no points but its ends and its top. No frequencies were calculated. Each energy is a single point on 22 k-points, with a search for lower electronic states, extrapolated from a smearing of 0.15 eV. There the program solves a few k-points and interpolates to the rest, and the search's trials take a coarser mesh. The other methods are such single points on r²SCAN's deciding structures, on 22 k-points, scaled to their own volume of TaN: PBEsol (480 eV, lengths × 0.9954) and RPBE (480 eV, lengths × 1.0098). Lengths, charges and moments are r²SCAN's. A route is a chain of hops that carries Cu on without end, at least partly along the named direction, and its migration barrier is its highest point over that defect's lowest form. Each migration barrier counts from the lowest state in its own cell, so where the boundary binds the mover it can have a higher one than the crystal and still carry more.", "known_errors": "In random cases without a gap, a second search, twice as hard and on another potential, changed the easiest direction's value by 0.03 eV on average (2% of the mean value), and by over 0.1 eV in 4 of 32, and the other direction's by 0.02 eV on average (1% of the mean value), and by over 0.1 eV in 3 of 32. In tests, mostly of metals' grain boundaries, a new search in a cell of about twice the area changed the easiest direction's value by 0.15 eV on average (8% of the mean value), and by over 0.1 eV in 7 of 12, and the other direction's by 0.13 eV on average (6% of the mean value), and by over 0.1 eV in 3 of 11. One ordered boundary or interface at 0 K isn't a real one, which is more disordered and has many routes. ", "lab_check": "Too few measurements could be compared to pass or fail our migration barriers in conducting compounds. The mean error of r²SCAN was 1.56 eV for 3 loosely measured activation energies of guests in films of TiN (205% of their size, with all of ours too high). Such measurements disagree widely, and a film may have open gaps between its grains.", "clean_boundary": {"method": "r²SCAN", "crystal": "WC type", "sigma": 13, "disorientation_deg": 27.8, "energy_J_m2": 2.089, "excess_volume_A": 0.3, "work_of_separation_J_m2": 4.46, "roomiest_hole_radius_A": 2.16, "roomiest_hole_radius_in_the_bulk_A": 1.84, "repeat_in_coincidence_cells": 1, "found_by": "A search of 6,827 trials on interatomic potentials, ranked by the learned PET-MAD, varied the grains' slide, the boundary's number of atoms and its repeat, at the crystal's composition. r²SCAN relaxed the lowest candidates, and this is the lowest of those that ended soundly, or the simplest that ties with it."}, "doubts": ["Some of these results are doubtful; see the notes after them."], "in_the_perfect_crystal": [{"defect": "Cu as an interstitial", "searched": {"PET-MAD": {"starts": 27, "forms": 5, "paths": 44}, "r²SCAN": {"forms": 2, "paths": 1}}, "forms": [{"form": "A", "Cu": {"neighbours_A": {"N": [1.86, 1.86, 1.86], "Ta": [2.35, 2.36, 2.36, 2.36, 2.36, 2.36]}, "next_atom_beyond_those_A": 3.36, "Voronoi_volume_A3": 8.2, "Bader_charge_e": -0.23}, "over_the_lowest_form_eV": {"r²SCAN": 0.0}}, {"form": "B", "Cu": {"neighbours_A": {"N": [1.79]}, "next_atom_beyond_those_A": 2.33, "Voronoi_volume_A3": 11.1, "Bader_charge_e": -0.64}, "antisites": ["Cu on N"], "atoms_between_sites": ["N"], "host_atoms_well_off_their_sites": 1, "over_the_lowest_form_eV": {"r²SCAN": 2.49}}], "main_hops": [{"hop": 1, "between_forms": ["A", "B"], "atoms_that_move_A": [["N", 1.85], ["Cu", 1.76]], "Cu_at_the_top": {"neighbours_A": {"N": [1.82]}, "next_atom_beyond_those_A": 2.22, "Voronoi_volume_A3": 10.5, "Bader_charge_e": -0.43}, "top_over_its_two_ends_eV": {"r²SCAN": [4.32, 1.83]}, "top_over_the_lowest_form_eV": {"r²SCAN": 4.32}}], "lowest_route_in_any_direction": {"hops_in_a_repeat": 2, "repeat_A": 2.93, "highest_hop": 1, "migration_barrier_eV": {"r²SCAN": 4.32, "PBEsol": 4.2, "RPBE": 3.78}}}], "at_the_boundary": [{"defect": "Cu as an interstitial", "searched": {"PET-MAD": {"starts": 195, "forms": 53, "paths": 245}, "r²SCAN": {"forms": 9, "paths": 6, "further_tops_looked_at": 11}}, "forms": [{"form": "A", "Cu": {"height_A": 0.08, "neighbours_A": {"N": [1.94, 1.94]}, "next_atom_beyond_those_A": 2.44, "Voronoi_volume_A3": 11.4, "Bader_charge_e": -0.36}, "over_the_lowest_form_eV": {"r²SCAN": 0.0}}, {"form": "B", "Cu": {"height_A": 2.73, "neighbours_A": {"N": [1.76, 1.81]}, "next_atom_beyond_those_A": 2.38, "Voronoi_volume_A3": 11.1, "Bader_charge_e": -0.11}, "atoms_between_sites": ["Cu", "Ta", "Ta"], "over_the_lowest_form_eV": {"r²SCAN": 3.31}}, {"form": "C", "Cu": {"height_A": 3.15, "neighbours_A": {"N": [1.91, 1.96]}, "next_atom_beyond_those_A": 2.31, "Voronoi_volume_A3": 10.7, "Bader_charge_e": -0.38}, "atoms_between_sites": ["Cu", "N"], "host_atoms_well_off_their_sites": 1, "over_the_lowest_form_eV": {"r²SCAN": 4.03}}, {"form": "D", "Cu": {"height_A": 4.12, "neighbours_A": {"N": [1.85, 1.87, 1.93], "Ta": [2.34, 2.34, 2.37, 2.37, 2.4, 2.4]}, "next_atom_beyond_those_A": 3.33, "Voronoi_volume_A3": 8.4, "Bader_charge_e": -0.23}, "over_the_lowest_form_eV": {"r²SCAN": 4.99}}, {"form": "E", "Cu": {"height_A": 3.94, "neighbours_A": {"N": [1.94, 2.08, 2.13], "Ta": [2.34, 2.34, 2.36, 2.36, 2.51, 2.51]}, "next_atom_beyond_those_A": 3.24, "Voronoi_volume_A3": 9.7, "Bader_charge_e": -0.48}, "atoms_between_sites": ["Cu", "N"], "host_atoms_well_off_their_sites": 1, "over_the_lowest_form_eV": {"r²SCAN": 5.08}}, {"form": "F", "Cu": {"height_A": 4.48, "neighbours_A": {"N": [1.8, 1.85]}, "next_atom_beyond_those_A": 2.25, "Voronoi_volume_A3": 9.5, "Bader_charge_e": -0.06}, "atoms_between_sites": ["Cu", "Ta"], "host_atoms_well_off_their_sites": 1, "over_the_lowest_form_eV": {"r²SCAN": 5.13}}, {"form": "G", "Cu": {"height_A": 4.0, "neighbours_A": {"N": [1.91, 1.91]}, "next_atom_beyond_those_A": 2.21, "Voronoi_volume_A3": 10.7, "Bader_charge_e": 0.07}, "atoms_between_sites": ["Cu", "Ta"], "host_atoms_well_off_their_sites": 1, "over_the_lowest_form_eV": {"r²SCAN": 5.4}}, {"form": "H", "Cu": {"height_A": 2.86, "neighbours_A": {"N": [1.84, 1.88, 1.89], "Ta": [2.32, 2.33, 2.33, 2.33, 2.39, 2.39]}, "next_atom_beyond_those_A": 3.32, "Voronoi_volume_A3": 8.2, "Bader_charge_e": -0.22}, "over_the_lowest_form_eV": {"r²SCAN": 5.78}}], "main_hops": [{"hop": 1, "between_forms": ["A", "A"], "atoms_that_move_A": [["Cu", 2.88]], "Cu_at_the_top": {"height_A": 0.2, "neighbours_A": {"N": [1.85, 2.47], "Ta": [2.15, 2.3, 2.57, 2.57]}, "next_atom_beyond_those_A": 3.22, "Voronoi_volume_A3": 13.5, "Bader_charge_e": -0.49}, "top_over_its_two_ends_eV": {"r²SCAN": [2.3, 2.3]}, "top_over_the_lowest_form_eV": {"r²SCAN": 2.3}}, {"hop": 2, "between_forms": ["G", "F"], "atoms_that_move_A": [["Cu", 1.39]], "Cu_at_the_top": {"height_A": 4.16, "neighbours_A": {"N": [1.85, 2.11, 2.35], "Ta": [2.22, 2.3]}, "next_atom_beyond_those_A": 2.5, "Voronoi_volume_A3": 10.4, "Bader_charge_e": 0.1}, "top_over_its_two_ends_eV": {"r²SCAN": [0.27, 0.54]}, "top_over_the_lowest_form_eV": {"r²SCAN": 5.68}}, {"hop": 3, "between_forms": ["E", "C"], "atoms_that_move_A": [["Cu", 2.5]], "Cu_at_the_top": {"height_A": 3.55, "neighbours_A": {"N": [1.78]}, "next_atom_beyond_those_A": 2.25, "Voronoi_volume_A3": 11.0, "Bader_charge_e": -0.53}, "top_over_its_two_ends_eV": {"r²SCAN": [0.83, 1.89]}, "top_over_the_lowest_form_eV": {"r²SCAN": 5.92}}, {"hop": 4, "between_forms": ["D", "F"], "atoms_that_move_A": [["Cu", 2.98], ["Ta", 0.94]], "Cu_at_the_top": {"height_A": 4.23, "neighbours_A": {"N": [1.73]}, "next_atom_beyond_those_A": 2.21, "Voronoi_volume_A3": 11.0, "Bader_charge_e": -0.43}, "top_over_its_two_ends_eV": {"r²SCAN": [2.72, 2.57]}, "top_over_the_lowest_form_eV": {"r²SCAN": 7.7}}, {"hop": 5, "between_forms": ["B", "H"], "atoms_that_move_A": [["Cu", 3.12]], "Cu_at_the_top": {"height_A": 2.71, "neighbours_A": {"N": [1.77]}, "next_atom_beyond_those_A": 2.21, "Voronoi_volume_A3": 10.6, "Bader_charge_e": -0.42}, "top_over_its_two_ends_eV": {"r²SCAN": [4.8, 2.34]}, "top_over_the_lowest_form_eV": {"r²SCAN": 8.11}}], "lowest_route_along_[0001]": {"hops_in_a_repeat": 1, "repeat_A": {"[0001]": 2.88, "[5-720]": 0.0}, "highest_hop": 1, "migration_barrier_eV": {"r²SCAN": 2.3, "PBEsol": 2.34, "RPBE": 2.15}}, "lowest_route_along_[5-720]": {"hops_in_a_repeat": 7, "repeat_A": {"[0001]": 2.88, "[5-720]": 10.59}, "highest_hop": 5, "migration_barrier_eV": {"r²SCAN": 8.11, "PBEsol": 8.04, "RPBE": 7.36}}}], "result": {"in the perfect crystal": {"migration_barrier_eV": {"r²SCAN": 4.32, "PBEsol": 4.2, "RPBE": 3.78}}, "along [0001]": {"migration_barrier_eV": {"r²SCAN": 2.3, "PBEsol": 2.34, "RPBE": 2.15}}, "along [5-720]": {"migration_barrier_eV": {"r²SCAN": 8.11, "PBEsol": 8.04, "RPBE": 7.36}}, "segregation_energy_eV_negative_if_bound": {"r²SCAN": -5.67, "PBEsol": -5.49, "RPBE": -5.42}, "easiest_top_over_the_lowest_state_in_the_perfect_crystal_eV": {"r²SCAN": -3.37, "PBEsol": -3.15, "RPBE": -3.27}, "easiest_direction_less_the_perfect_crystal_eV": {"r²SCAN": -2.02, "PBEsol": -1.86, "RPBE": -1.63}, "agreement": "The methods agree on the sign. In r²SCAN, PBEsol and RPBE the migration barrier is lower along the boundary. They span 0.39 eV, or 19% of the largest.", "with_the_segregation_energy_counted": {"about": "That difference plus the segregation energy is the change in the activation energy of the flux that this defect carries, while it's dilute and in equilibrium with the perfect crystal. A strongly bound one soon fills its sites, and then gains less. Another defect may carry more.", "easiest_direction_less_the_perfect_crystal_eV": {"r²SCAN": -7.69, "PBEsol": -7.35, "RPBE": -7.05}, "agreement": "The methods agree on the sign. In r²SCAN, PBEsol and RPBE that flux has a lower activation energy along the boundary. They span 0.64 eV, or 8% of the largest."}, "log10_rates": {"about": "The common logarithm of (kT/h) exp(−E/kT), per second, with that migration barrier as E. The prefactor is assumed, and entropies and correlation are left out, so it may be off by a few powers of ten. It's for a defect that is already there.", "at_100_C": {"easiest direction": {"r²SCAN": -18.2, "PBEsol": -18.7, "RPBE": -16.1, "spread": 2.6}, "perfect crystal": {"r²SCAN": -45.5, "PBEsol": -43.8, "RPBE": -38.2, "spread": 7.3}}, "at_400_C": {"easiest direction": {"r²SCAN": -4.1, "PBEsol": -4.4, "RPBE": -2.9, "spread": 1.5}, "perfect crystal": {"r²SCAN": -19.2, "PBEsol": -18.3, "RPBE": -15.2, "spread": 4.0}}}}, "structures": {"of": "Cu as an interstitial, at the boundary, relaxed in r²SCAN", "cell_A": [[8.6542, 0.0, 0.0], [0.0, 10.5877, 0.0], [0.0, 0.0, 25.9979]], "boundary_at_z_A": 13.0, "symbols": "N Ta N Ta N Ta Ta N Ta N Ta N Ta N Ta N Ta Ta N Ta N Ta N Ta N Ta N Ta Ta N Ta N Ta N Ta N Ta N Ta N Ta N Ta N Ta N Ta N Ta N Ta N Ta N Ta N Ta N Ta N Ta N Ta N Ta N Ta N Ta N Ta N Ta N Ta N Ta N Ta N Ta N Ta N Ta N Ta N Ta N Ta N Ta N N Ta N Ta N Ta N Ta N Ta N Ta N Ta N Ta N Ta N Ta N Ta N Ta N Ta N Ta N Ta N Ta N Ta N Ta N Ta N Ta N Ta N Ta N Ta N Ta N Ta N Ta N Ta N Ta N Ta N Ta N N Ta N Ta N Ta N Ta N Ta N Ta N Ta N Ta N Ta N Ta N Ta N Ta N Ta N Ta N Ta N Ta N Ta N Ta N Ta N Ta N Ta N Ta N Ta N Ta N Ta N Ta N Ta N Ta N Ta N Ta N Cu", "lowest_form_A": [[0.72, 4.06, 0.29], [2.16, 8.17, 0.4], [0.72, 6.65, 0.44], [2.16, 5.35, 1.26], [0.72, 0.65, 1.41], [0.72, 2.62, 1.75], [0.72, 2.69, 24.22], [2.16, 7.12, 24.24], [0.72, 5.56, 24.72], [0.72, 9.45, 25.33], [2.16, 0.36, 25.87], [3.61, 4.06, 0.29], [5.05, 8.17, 0.4], [3.61, 6.65, 0.44], [5.05, 5.35, 1.26], [3.61, 0.65, 1.41], [3.61, 2.62, 1.75], [3.61, 2.69, 24.22], [5.05, 7.12, 24.24], [3.61, 5.56, 24.72], [3.61, 9.45, 25.33], [5.05, 0.36, 25.87], [6.49, 4.06, 0.29], [7.93, 8.17, 0.4], [6.49, 6.65, 0.44], [7.93, 5.35, 1.26], [6.49, 0.65, 1.41], [6.49, 2.62, 1.75], [6.49, 2.69, 24.22], [7.93, 7.12, 24.24], [6.49, 5.56, 24.72], [6.49, 9.45, 25.33], [7.93, 0.36, 25.87], [0.72, 8.64, 2.15], [2.16, 10.26, 2.63], [0.72, 5.77, 2.93], [2.16, 7.43, 3.34], [0.72, 3.01, 3.75], [2.16, 4.56, 4.06], [0.72, 0.12, 4.27], [2.16, 1.76, 4.73], [0.72, 7.86, 4.97], [2.16, 9.49, 5.44], [0.72, 5.01, 5.7], [2.16, 6.63, 6.14], [0.72, 2.15, 6.4], [2.16, 3.78, 6.88], [0.72, 9.91, 7.07], [2.16, 0.95, 7.58], [0.72, 7.05, 7.76], [2.17, 8.68, 8.21], [0.72, 4.2, 8.51], [2.16, 5.85, 8.95], [0.72, 1.39, 9.28], [2.16, 3.02, 9.73], [0.72, 9.08, 9.82], [2.16, 0.08, 10.39], [0.72, 6.31, 10.57], [2.2, 7.95, 11.01], [0.72, 3.5, 11.22], [2.16, 5.05, 11.74], [2.16, 1.12, 12.33], [0.72, 10.17, 12.87], [2.2, 6.47, 13.43], [0.72, 2.38, 13.41], [2.17, 3.91, 13.43], [0.72, 5.16, 14.33], [2.18, 9.91, 14.42], [2.21, 7.96, 14.91], [2.16, 1.92, 15.17], [0.72, 0.3, 15.64], [2.17, 4.77, 15.98], [0.72, 3.12, 16.38], [2.17, 7.56, 16.86], [0.72, 6.0, 17.12], [2.16, 10.46, 17.31], [0.72, 8.82, 17.79], [2.16, 2.72, 18.02], [0.72, 1.09, 18.48], [2.16, 5.57, 18.75], [0.72, 3.95, 19.19], [2.16, 8.45, 19.46], [0.72, 6.81, 19.92], [2.16, 0.7, 20.13], [0.72, 9.66, 20.63], [2.16, 3.54, 20.83], [0.72, 1.93, 21.29], [2.16, 6.39, 21.55], [0.72, 4.74, 21.99], [2.16, 9.23, 22.32], [0.72, 7.6, 22.76], [2.16, 1.56, 22.91], [0.72, 10.56, 23.43], [2.16, 4.3, 23.66], [3.61, 8.64, 2.15], [5.05, 10.26, 2.63], [3.61, 5.77, 2.93], [5.05, 7.43, 3.34], [3.61, 3.01, 3.75], [5.05, 4.56, 4.06], [3.61, 0.12, 4.27], [5.05, 1.76, 4.73], [3.61, 7.86, 4.97], [5.05, 9.49, 5.44], [3.61, 5.01, 5.7], [5.05, 6.63, 6.15], [3.61, 2.15, 6.4], [5.05, 3.78, 6.88], [3.61, 9.91, 7.07], [5.05, 0.95, 7.58], [3.61, 7.05, 7.78], [5.05, 8.68, 8.23], [3.61, 4.21, 8.51], [5.05, 5.85, 8.96], [3.61, 1.39, 9.28], [5.05, 3.02, 9.73], [3.63, 9.1, 9.82], [5.05, 0.07, 10.39], [3.6, 6.32, 10.63], [5.05, 7.95, 11.16], [3.6, 3.5, 11.22], [5.05, 5.05, 11.74], [5.05, 1.12, 12.33], [3.61, 10.19, 12.87], [5.05, 6.5, 13.34], [3.61, 2.38, 13.41], [5.05, 3.92, 13.43], [3.61, 5.2, 14.3], [5.05, 9.91, 14.41], [5.05, 7.94, 14.8], [5.05, 1.93, 15.17], [3.61, 0.3, 15.64], [5.05, 4.79, 15.97], [3.61, 3.13, 16.37], [5.05, 7.56, 16.81], [3.61, 6.0, 17.11], [5.05, 10.46, 17.3], [3.61, 8.82, 17.78], [5.05, 2.72, 18.02], [3.61, 1.1, 18.48], [5.05, 5.57, 18.75], [3.61, 3.95, 19.19], [5.05, 8.45, 19.46], [3.61, 6.81, 19.92], [5.05, 0.7, 20.13], [3.61, 9.66, 20.63], [5.05, 3.54, 20.83], [3.61, 1.93, 21.29], [5.05, 6.39, 21.55], [3.61, 4.74, 21.99], [5.05, 9.23, 22.32], [3.61, 7.6, 22.76], [5.05, 1.56, 22.91], [3.61, 10.56, 23.43], [5.05, 4.3, 23.66], [6.49, 8.64, 2.15], [7.93, 10.26, 2.63], [6.49, 5.77, 2.93], [7.93, 7.43, 3.34], [6.49, 3.01, 3.75], [7.93, 4.56, 4.06], [6.49, 0.12, 4.27], [7.93, 1.76, 4.73], [6.49, 7.86, 4.97], [7.93, 9.49, 5.44], [6.49, 5.01, 5.7], [7.93, 6.63, 6.14], [6.49, 2.15, 6.4], [7.93, 3.78, 6.88], [6.49, 9.91, 7.07], [7.93, 0.95, 7.58], [6.49, 7.05, 7.78], [7.93, 8.68, 8.21], [6.49, 4.21, 8.51], [7.93, 5.85, 8.95], [6.49, 1.39, 9.28], [7.93, 3.02, 9.73], [6.47, 9.1, 9.82], [7.93, 0.08, 10.39], [6.49, 6.32, 10.63], [7.89, 7.95, 11.01], [6.49, 3.5, 11.22], [7.94, 5.05, 11.74], [7.93, 1.12, 12.33], [6.49, 10.19, 12.87], [7.89, 6.47, 13.43], [6.49, 2.38, 13.41], [7.93, 3.91, 13.43], [6.49, 5.2, 14.3], [7.92, 9.91, 14.42], [7.88, 7.96, 14.91], [7.93, 1.92, 15.17], [6.49, 0.3, 15.64], [7.93, 4.77, 15.98], [6.49, 3.13, 16.37], [7.93, 7.56, 16.86], [6.49, 6.0, 17.11], [7.93, 10.46, 17.31], [6.49, 8.82, 17.78], [7.93, 2.72, 18.02], [6.49, 1.1, 18.48], [7.93, 5.57, 18.75], [6.49, 3.95, 19.19], [7.93, 8.45, 19.46], [6.49, 6.81, 19.92], [7.93, 0.7, 20.13], [6.49, 9.66, 20.63], [7.93, 3.54, 20.83], [6.49, 1.93, 21.29], [7.93, 6.39, 21.55], [6.49, 4.74, 21.99], [7.93, 9.23, 22.32], [6.49, 7.6, 22.76], [7.93, 1.56, 22.91], [6.49, 10.56, 23.43], [7.93, 4.3, 23.66], [0.72, 7.61, 12.92]], "top_of_the_easiest_route_A": [[0.72, 4.06, 0.29], [2.16, 8.17, 0.4], [0.72, 6.65, 0.44], [2.16, 5.35, 1.26], [0.72, 0.65, 1.41], [0.72, 2.62, 1.75], [0.72, 2.69, 24.22], [2.16, 7.12, 24.24], [0.72, 5.56, 24.72], [0.72, 9.45, 25.33], [2.16, 0.36, 25.87], [3.61, 4.06, 0.29], [5.05, 8.17, 0.4], [3.61, 6.65, 0.44], [5.05, 5.35, 1.26], [3.61, 0.65, 1.41], [3.61, 2.62, 1.75], [3.61, 2.69, 24.22], [5.05, 7.12, 24.24], [3.61, 5.56, 24.72], [3.61, 9.45, 25.33], [5.05, 0.36, 25.87], [6.49, 4.06, 0.29], [7.93, 8.17, 0.4], [6.49, 6.65, 0.44], [7.93, 5.35, 1.26], [6.49, 0.65, 1.41], [6.49, 2.62, 1.75], [6.49, 2.69, 24.22], [7.93, 7.12, 24.24], [6.49, 5.56, 24.72], [6.49, 9.45, 25.33], [7.93, 0.36, 25.87], [0.72, 8.64, 2.14], [2.16, 10.26, 2.62], [0.72, 5.77, 2.93], [2.16, 7.43, 3.33], [0.72, 3.01, 3.75], [2.16, 4.56, 4.05], [0.72, 0.12, 4.26], [2.16, 1.76, 4.72], [0.72, 7.86, 4.96], [2.16, 9.49, 5.41], [0.72, 5.0, 5.69], [2.16, 6.62, 6.12], [0.72, 2.14, 6.4], [2.16, 3.77, 6.86], [0.71, 9.92, 7.05], [2.16, 0.96, 7.57], [0.71, 7.05, 7.74], [2.16, 8.69, 8.12], [0.71, 4.19, 8.5], [2.16, 5.8, 8.89], [0.72, 1.39, 9.28], [2.16, 3.01, 9.74], [0.67, 9.12, 9.76], [2.16, 0.08, 10.38], [0.72, 6.3, 10.57], [2.16, 7.91, 10.66], [0.73, 3.51, 11.22], [2.16, 5.08, 11.74], [2.16, 1.14, 12.33], [0.72, 10.23, 12.9], [2.16, 6.45, 13.61], [0.72, 2.41, 13.41], [2.16, 3.94, 13.44], [0.71, 5.2, 14.33], [2.16, 9.93, 14.48], [2.16, 7.98, 15.1], [2.16, 1.94, 15.18], [0.72, 0.32, 15.66], [2.16, 4.78, 16.0], [0.72, 3.14, 16.38], [2.16, 7.54, 16.99], [0.72, 6.0, 17.14], [2.16, 10.47, 17.33], [0.71, 8.83, 17.82], [2.16, 2.73, 18.03], [0.72, 1.1, 18.5], [2.16, 5.56, 18.78], [0.72, 3.95, 19.21], [2.16, 8.46, 19.49], [0.72, 6.81, 19.94], [2.16, 0.7, 20.14], [0.72, 9.66, 20.64], [2.16, 3.54, 20.84], [0.72, 1.93, 21.3], [2.16, 6.39, 21.56], [0.72, 4.75, 22.0], [2.16, 9.24, 22.33], [0.72, 7.61, 22.77], [2.16, 1.56, 22.92], [0.72, 10.56, 23.43], [2.16, 4.3, 23.66], [3.61, 8.64, 2.14], [5.05, 10.26, 2.62], [3.61, 5.77, 2.93], [5.05, 7.43, 3.33], [3.61, 3.01, 3.75], [5.05, 4.56, 4.06], [3.61, 0.12, 4.26], [5.05, 1.76, 4.72], [3.61, 7.86, 4.96], [5.05, 9.49, 5.43], [3.61, 5.0, 5.69], [5.05, 6.63, 6.14], [3.61, 2.14, 6.4], [5.05, 3.78, 6.87], [3.62, 9.92, 7.05], [5.05, 0.95, 7.58], [3.62, 7.05, 7.74], [5.06, 8.68, 8.22], [3.62, 4.19, 8.5], [5.05, 5.85, 8.95], [3.61, 1.39, 9.28], [5.05, 3.02, 9.74], [3.66, 9.12, 9.76], [5.05, 0.07, 10.4], [3.61, 6.3, 10.57], [5.03, 7.94, 11.15], [3.6, 3.51, 11.22], [5.04, 5.06, 11.73], [5.06, 1.14, 12.33], [3.61, 10.23, 12.9], [5.03, 6.53, 13.34], [3.61, 2.41, 13.41], [5.06, 3.94, 13.44], [3.61, 5.2, 14.33], [5.05, 9.92, 14.42], [5.04, 7.95, 14.82], [5.05, 1.94, 15.17], [3.61, 0.32, 15.66], [5.05, 4.8, 15.98], [3.61, 3.14, 16.38], [5.06, 7.57, 16.83], [3.61, 6.0, 17.14], [5.05, 10.47, 17.31], [3.61, 8.83, 17.82], [5.05, 2.73, 18.02], [3.61, 1.1, 18.5], [5.05, 5.58, 18.76], [3.61, 3.95, 19.21], [5.05, 8.45, 19.47], [3.61, 6.81, 19.94], [5.05, 0.7, 20.14], [3.61, 9.66, 20.64], [5.05, 3.54, 20.84], [3.61, 1.93, 21.3], [5.05, 6.4, 21.56], [3.61, 4.75, 22.0], [5.05, 9.24, 22.33], [3.61, 7.61, 22.77], [5.05, 1.56, 22.91], [3.61, 10.56, 23.43], [5.05, 4.3, 23.66], [6.49, 8.64, 2.14], [7.93, 10.26, 2.62], [6.49, 5.77, 2.93], [7.93, 7.43, 3.33], [6.49, 3.01, 3.75], [7.93, 4.56, 4.06], [6.49, 0.12, 4.26], [7.93, 1.76, 4.72], [6.49, 7.86, 4.97], [7.93, 9.49, 5.43], [6.49, 5.0, 5.7], [7.93, 6.63, 6.14], [6.49, 2.15, 6.4], [7.93, 3.78, 6.87], [6.49, 9.91, 7.07], [7.93, 0.95, 7.58], [6.49, 7.05, 7.78], [7.92, 8.68, 8.22], [6.49, 4.21, 8.51], [7.93, 5.85, 8.95], [6.49, 1.39, 9.28], [7.93, 3.02, 9.74], [6.49, 9.06, 9.85], [7.93, 0.07, 10.4], [6.49, 6.32, 10.64], [7.95, 7.94, 11.15], [6.49, 3.51, 11.22], [7.94, 5.06, 11.73], [7.92, 1.14, 12.33], [6.49, 10.2, 12.88], [7.96, 6.53, 13.35], [6.49, 2.4, 13.41], [7.93, 3.94, 13.44], [6.49, 5.23, 14.28], [7.94, 9.92, 14.42], [7.94, 7.95, 14.82], [7.93, 1.94, 15.17], [6.49, 0.32, 15.65], [7.93, 4.8, 15.98], [6.49, 3.15, 16.37], [7.93, 7.57, 16.83], [6.49, 6.02, 17.11], [7.93, 10.47, 17.31], [6.49, 8.82, 17.78], [7.93, 2.73, 18.02], [6.49, 1.1, 18.49], [7.93, 5.58, 18.76], [6.49, 3.95, 19.2], [7.93, 8.45, 19.47], [6.49, 6.81, 19.93], [7.93, 0.7, 20.14], [6.49, 9.66, 20.64], [7.93, 3.54, 20.84], [6.49, 1.93, 21.29], [7.93, 6.4, 21.56], [6.49, 4.75, 22.0], [7.93, 9.24, 22.33], [6.49, 7.61, 22.76], [7.93, 1.56, 22.91], [6.49, 10.56, 23.43], [7.93, 4.3, 23.66], [2.16, 8.11, 12.8]]}, "notes_on_the_results": {"doubts": ["For Cu as an interstitial, in the perfect crystal: its route in any direction passes a form with an atom on another element's site, and such routes weren't sought systematically."]}, "run_times": ["search for forms and paths on the learned potential PET-MAD (217 atoms): 7,272 s on 16 vCPUs (AMD EPYC).", "r²SCAN relaxations of forms, paths and saddles in the DFT code, 25 runs (217 atoms): 286 to 5,233 s each on 16 vCPUs (AMD EPYC, Intel Xeon).", "search for forms and paths on the learned potential PET-MAD, 8 runs (129 to 217 atoms): 2 to 1,066 s each on 8 vCPUs (AMD EPYC, Intel Xeon).", "r²SCAN single point, with a search for lower electronic states, in the DFT code, in which at least one calculation stopped for want of memory, 14 runs: 155 to 392 s each on 16 vCPUs (AMD EPYC, Intel Xeon, Intel Xeon 6975P-C).", "r²SCAN single point, with a search for lower electronic states, in the DFT code, 16 runs (129 to 433 atoms): 50 to 128 s each on one H100.", "PBEsol stresses of the perfect crystal, for its lattice, in the DFT code (2 atoms): 7 s on 16 vCPUs (AMD EPYC).", "PBEsol single point, with a search for lower electronic states, in the DFT code, 5 runs (129 to 217 atoms): 27 to 53 s each on one H100.", "RPBE stresses of the perfect crystal, for its lattice, in the DFT code (2 atoms): 10 s on 16 vCPUs (AMD EPYC).", "RPBE single point, with a search for lower electronic states, in the DFT code, 5 runs (129 to 217 atoms): 25 to 41 s each on one H100.", "r²SCAN single point, with a search for lower electronic states, in the DFT code (216 atoms): 1,063 s on 32 vCPUs (AMD EPYC).", "PBEsol single point, with a search for lower electronic states, in the DFT code, 2 runs (128 to 216 atoms): 308 to 1,572 s each on 16 vCPUs (AMD EPYC).", "RPBE single point, with a search for lower electronic states, in the DFT code, 2 runs (128 to 216 atoms): 261 to 1,078 s each on 16 vCPUs (AMD EPYC, Intel Xeon).", "r²SCAN relaxations of forms, paths and saddles in the DFT code, 3 runs (129 atoms): 853 to 2,140 s each on 8 vCPUs (AMD EPYC, Intel Xeon).", "r²SCAN single point, with a search for lower electronic states, in the DFT code, 4 runs (128 to 129 atoms): 491 to 740 s each on 16 vCPUs (AMD EPYC, Intel Xeon).", "r²SCAN relaxation (129 atoms): 352 s on 8 vCPUs (Intel Xeon).", "r²SCAN relaxation (433 atoms): 31 s on one H100."]}